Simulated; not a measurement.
{"property": "binding of a point defect to a dislocation", "host": "Rh", "host_structure": "fcc", "dislocation": "1/2⟨110⟩ 60° dislocation", "burgers_vector": "1/2⟨110⟩, 2.67 Å long", "line": "⟨110⟩", "glide_plane": "{111}", "defect": "Ta in place of Rh", "series": ["Substitutes for Rh, and its vacancy, at the 1/2⟨110⟩ 60° dislocation in Rh, by defect", "Ta in place of Rh at the dislocations of Rh, by dislocation", "Substitutional Ta at the 1/2⟨110⟩ 60° dislocation in fcc elements, by host"], "definition": "The defect's energy in the perfect crystal less that at its best place found at the core, each over the same cell without it, so that a positive value means attraction. The defect is defined by the atoms added and removed, and may take any shape.", "cell": "A periodic cell of 630 atoms, 8.0 Å long along the line, has two straight dislocations of opposite sign. Each lies 24 Å from the nearest other, and the cell was strained to cancel its mean normal stresses across the line, which leaves shear stresses of up to 1.8 GPa. Like dislocations repeat every 41 Å on a glide plane, which makes a split or spread core narrower than a lone one. One dislocation takes the defect.", "method": "Plane-wave PAW DFT in our DFT code, at 0 K, with no vibrations or spin–orbit coupling. Every run has a cutoff of 330 eV (the middle of its fade, and below the program's default for many elements), with our DFT code's larger frozen core for Rh, and Gaussian smearing of 0.25 eV. PBEsol relaxed the structures, at its own lattice. The values in r²SCAN and RPBE are single points on those, scaled to each one's own volume. Each supercell's energy follows our DFT code's search for lower electronic states, magnetic ones included. The reference is a perfect supercell of 243 atoms with the same length along the line. Forces are under 0.02 eV/Å, with the atoms over 11 Å across the line from the defect held, on a 1×1×2 k-mesh that is shifted by a quarter step. Half-shifted meshes of 2×3×8 and 3×3×8 in the two cells, run from the same moments with no new search, change PBEsol's binding by -0.01 eV, which is added to each method's value. They also decide between places within 0.08 eV.", "search": "At the core the learned potential PET-MAD made 42 relaxations, from unlike sites and from random leaps. DFT relaxed 5 structures: the lowest of those and some sites picked for their strain or bonding. The perfect crystal was searched likewise, with 1 in DFT.", "known_errors": "This kind of calculation narrowly missed its check against measurements. r²SCAN gave 9 of 13 bindings within a factor of 1.5 (median error 18%), while H in Al, N in Fe, O in Ta and Ag in Al were 36 to 70% too weak. Differences between like cases had 13 of 16 signs right, but a median error of 53%, where 50% was allowed. That covers only the hosts Al, Fe, Ni, Cu, Ag, Ta and W. In a test with embedded-atom potentials, this cell bound a vacancy 15% more strongly in Al and 26% more strongly in Cu than a cell over twice as wide. In 5 DFT repeats, a line at least half as long again changed the binding by 0.015 eV (3%) on average. In 11 random cases, a search twice as wide and from another seed changed none by over 0.03 eV (3%). On nine bindings in Al, Cu, Mo and W, eight of them in smaller cells, r²SCAN in VASP differed by 0.012 eV (2%) on average, and by at most 0.035 eV (9%). On 27 in Al, Nb and Ta it differed by 0.029 eV (4%) on average, and most for Fe, whose moments differed too: by 0.12 eV (14%) in Ta, and by 0.23 eV in Nb, where our DFT code found no binding. In 58 tests of r²SCAN, PBEsol and RPBE on small cells, these settings gave forces within 0.5% of those at 600 eV with the default cores.", "binding_energy_eV": {"PBEsol": 0.43, "r²SCAN": 0.42, "RPBE": 0.35}, "agreement": "All find attraction. They span 0.08 eV, or 20% of their mean size.", "by_place": {"about": "PBEsol's binding at each unlike place that it relaxed, on the relaxations' mesh, plus the finer meshes' change of the best place's binding. So the other rows can be 0.1 eV off.", "columns": ["x from the core's middle (Å)", "y", "the clean site's volume (% over the crystal's)", "nearest atoms", "binding (eV)"], "rows": [[-3.6, 3.4, 4.4, "12 Rh at 2.64–2.81 Å", 0.43], [-2.7, 1.3, 7.3, "13 Rh at 2.60–3.23 Å", 0.37], [3.1, -11.9, -0.2, "12 Rh at 2.65–2.69 Å", 0.0, "between the dislocations"], [-4.4, -3.1, -3.2, "12 Rh at 2.60–2.72 Å", -0.14], [6.0, -0.8, -0.8, "11 Rh at 2.54–2.72 Å", -0.16]]}, "structures_in_PBEsol": {"about": "Of the main states. Atoms are given in Å from the guest, with z along the line, and at the core y normal to {111}. The crystal's nearest neighbours are 2.67 Å apart. A Löwdin charge depends on its basis, and suits only a comparison of the two places.", "clean_core": {"atoms_unlike_the_crystal's_by_common_neighbour_analysis_in_2.67_ang_of_line": {"hcp": 7, "other": 3}}, "at_the_core": {"ang_from_the_core's_middle": 4.9, "side": "away from the extra half-plane (stretched)", "clean_site's_Voronoi_volume_percent_over_the_crystal's": 4.4, "nearest_atoms": "12 Rh at 2.64–2.81 Å", "ang_off_its_site": 0.04, "host_atoms_that_moved_over_0.3_bonds": 0, "Lowdin_charge_e": 0.27, "moment_added_to_the_cell_muB": 0.0, "atoms": ["Ta 0.00 0.00 0.00", "Rh 0.93 -2.13 1.25", "Rh 0.00 0.04 -2.64", "Rh -0.01 0.03 2.65", "Rh -1.67 -2.06 -0.10", "Rh -0.77 2.24 -1.26", "Rh 0.94 -2.13 -1.44", "Rh 1.63 2.20 0.10", "Rh -2.42 0.13 1.31", "Rh -0.78 2.25 1.40", "Rh 2.45 0.03 -1.30", "Rh -2.43 0.13 -1.36", "Rh 2.45 0.03 1.37", "Rh -1.66 -2.06 2.58", "Rh 1.63 2.19 -2.58", "Rh -1.65 -2.05 -2.77", "Rh 1.62 2.19 2.77", "Rh -3.17 2.33 0.05", "Rh 3.37 -2.10 -0.07"]}, "in_the_perfect_crystal": {"nearest_atoms": "12 Rh at 2.65–2.68 Å", "ang_off_its_site": 0.0, "host_atoms_that_moved_over_0.3_bonds": 0, "Lowdin_charge_e": 0.23, "moment_added_to_the_cell_muB": 0.0, "atoms": ["Ta 0.00 0.00 0.00", "Rh 0.00 0.00 -2.65", "Rh 0.00 0.00 2.65", "Rh -1.55 -2.19 0.00", "Rh 1.55 2.19 0.00", "Rh 2.33 0.00 1.34", "Rh 0.77 -2.19 1.34", "Rh 0.78 -2.19 -1.34", "Rh -2.33 0.00 -1.34", "Rh -0.77 2.19 -1.34", "Rh -0.78 2.19 1.34", "Rh 2.33 0.00 -1.34", "Rh -2.33 0.00 1.34", "Rh -1.54 -2.18 -2.67", "Rh 1.54 2.18 2.67", "Rh -1.54 -2.18 2.68", "Rh 1.54 2.18 -2.68", "Rh 3.09 -2.18 0.00", "Rh -3.09 2.18 0.00"]}}, "run_times": ["PBEsol relaxation of the host alone in the dipole's cell, with a search for lower electronic states, in our DFT code (630 atoms): 153 s on one H200.", "a search of a defect's sites and shapes, with the learned potential PET-MAD, 2 runs (243 to 630 atoms): 88 to 168 s each on 16 vCPUs (AMD EPYC).", "PBEsol relaxation of the defect in the dipole's cell, with a search for lower electronic states, in our DFT code, 5 runs (630 atoms): 137 to 146 s each on one H200.", "PBEsol single point of the host alone in the dipole's cell, on a finer mesh, in our DFT code (630 atoms): 138 s on one H200.", "PBEsol single point of the defect in the dipole's cell, on a finer mesh, in our DFT code, 2 runs (630 atoms): 130 to 140 s each on one H200.", "r²SCAN single point of the defect in the dipole's cell, with a search for lower electronic states, in our DFT code (630 atoms): 240 s on one H200.", "r²SCAN single point of the host alone in the dipole's cell, with a search for lower electronic states, in our DFT code (630 atoms): 235 s on one H200.", "RPBE single point of the defect in the dipole's cell, with a search for lower electronic states, in our DFT code (630 atoms): 142 s on one H200.", "RPBE single point of the host alone in the dipole's cell, with a search for lower electronic states, in our DFT code (630 atoms): 135 s on one H200.", "PBEsol relaxation of the host alone in the perfect supercell, with a search for lower electronic states, in our DFT code (243 atoms): 627 s on 16 vCPUs (AMD EPYC).", "PBEsol relaxation of the defect in the perfect supercell, with a search for lower electronic states, in our DFT code (243 atoms): 565 s on 16 vCPUs (AMD EPYC).", "PBEsol single point of the host alone in the perfect supercell, on a finer mesh, in our DFT code (243 atoms): 26 s on one H100.", "PBEsol single point of the defect in the perfect supercell, on a finer mesh, in our DFT code (243 atoms): 25 s on one H200.", "r²SCAN single point of the defect in the perfect supercell, with a search for lower electronic states, in our DFT code (243 atoms): 1,345 s on 16 vCPUs (AMD EPYC).", "r²SCAN single point of the host alone in the perfect supercell, with a search for lower electronic states, in our DFT code (243 atoms): 1,103 s on 16 vCPUs (AMD EPYC).", "RPBE single point of the defect in the perfect supercell, with a search for lower electronic states, in our DFT code (243 atoms): 568 s on 16 vCPUs (AMD EPYC).", "RPBE single point of the host alone in the perfect supercell, with a search for lower electronic states, in our DFT code (243 atoms): 514 s on 16 vCPUs (AMD EPYC)."]}